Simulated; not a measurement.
{"material": "P-3m1 Tm₂O₂S(0001) on Pnma Sr₂Si(001)", "family": "junctions of semiconductors and insulators", "design": {"substrate": "Sr2Si", "film": "Tm2O2S", "fit": 1}, "method": "One abrupt interface between two stoichiometric slabs in vacuum, at 0 K, with the film strained to the substrate. Indices are on the axes of each space group's standard setting. Each crystal was relaxed beforehand in r²SCAN+rVV10 in VASP. The learned potential PET-MAD ranked its faces and endings, and with D3 chose the arrangement, and but for magnetic metals and some other magnets set the film's thinning and inner displacements and each slab's far face, which DFT holds as they are. r²SCAN+rVV10 in our DFT code (PAW, 480 eV, dipole correction) relaxed up to 6 Å on each side of the interface, and the same atoms of each slab alone, for up to three pairs of endings. The values are those of the pair with the highest work of separation less the cost of its two cuts, which is the potential's less what the bare slabs gain in DFT. Band edges are those of the unstrained bulk crystals in HSE06, plus any spin–orbit shift from r²SCAN in VASP, lined up by the atoms' potentials in each slab's middle, and followed to the interface along any field there.", "check_against_measurements": {"summary": "The valence offsets were compared with published measurements on 103 pairs, whatever face was measured, and the conduction offsets on 40, many of them derived from measured gaps. They were 0.91 and 0.93 eV off (root mean square). Half of the valence offsets were within 0.38 eV, but 19 missed by over 1 eV, and the worst by 3.9 eV. Sorted afterwards, those with a face that is said to be made neutral by a partly filled plane, or with a warning of a field, did no better than predicting no change, and those with a gap of over 6 eV were about 1.2 eV off. The work and the dipole are unchecked. About a fifth of the library was added after this comparison: most of its magnets, ordered alloys and semimetals, every crystal of over 24 atoms, and those with Pr, Nd or a noble gas.", "properties": {"valence offset": {"bar": "missed, with a mean error in a change of 0.92 eV, against a bar of 0.35 and 1.76 for predicting no change", "least_change_taken_as_resolved": "0.95 eV"}, "conduction offset": {"bar": "missed, with a mean error in a change of 0.70 eV, against a bar of 0.35 and 1.42 for predicting no change", "least_change_taken_as_resolved": "0.95 eV"}}}, "known_limit": "Where our DFT code holds a lanthanide's 4f shell in the core, it uses pslibrary's PAW files with an added f projector. That projector was set by agreement with VASP, so a repeat in VASP isn't wholly independent.", "warnings": ["The 4f electrons of Tm are held in the core, as for a trivalent atom, by pslibrary's PAW files with an added f projector that was set by agreement with VASP.", "Nothing tests how far the two crystals would react in time, or whether this interface could be grown. Other faces, endings or oxygen contents can give very different values."], "caution": "Some of these results are doubtful; see the notes after them.", "substrate": {"formula": "Sr2Si", "space_group": "Pnma", "lattice_lengths_A": [8.091, 5.12, 9.56], "face": "(001)", "cells_in_the_ending": 1, "outer_planes_before_relaxing": "Sr, SrSi at 0.8 Å, SrSi at 2.5 Å", "on_the_relaxed_bare_face": "each element's outermost atom lies at a depth of 0.0 Å for Sr and 0.8 Å for Si", "hse06_gap_eV": 0.79, "r2scan_rvv10_gap_without_spin_orbit_coupling_eV": 0.59, "spin_orbit_coupling_included": true, "bare_ionisation_energy_eV": 2.72, "bare_electron_affinity_eV": 1.93}, "film": {"formula": "Tm2O2S", "space_group": "P-3m1", "lattice_lengths_A": [3.705, 3.705, 6.474], "face": "(0001)", "cells_in_the_ending": 1, "outer_planes_before_relaxing": "O, Tm at 0.6 Å, S at 2.4 Å", "on_the_relaxed_bare_face": "each element's outermost atom lies at a depth of 0.0 Å for O, 0.6 Å for Tm and 2.4 Å for S", "note": "The lattice lengths are the unstrained crystal's, and the bare levels the strained film's.", "hse06_gap_eV": 4.13, "r2scan_rvv10_gap_without_spin_orbit_coupling_eV": 3.45, "spin_orbit_coupling_included": true, "bare_ionisation_energy_eV": 5.92, "bare_electron_affinity_eV": 1.79}, "fit": "7 cells of Tm₂O₂S(0001) on 2 of Sr₂Si(001), with [1-540] along [1-10], in 82.9 Å² and 165 atoms; the film is strained by +4.5% and −4.7% in the plane and +0.3% along its normal", "values": {"valence_offset_eV": -2.75, "conduction_offset_eV": 0.59, "work_of_separation_J_per_m2": 0.67, "shortest_distance_across_A": 2.54, "interface_dipole_eV": 0.45, "alignment": "straddling (type I), with the lower conduction edge in Sr₂Si and the higher valence edge in Sr₂Si"}, "standard_errors": {}, "definitions": {"valence_offset_eV": "The film's valence edge less the substrate's.", "conduction_offset_eV": "The film's conduction edge less the substrate's.", "work_of_separation_J_per_m2": "The energy to part the interface into two relaxed slabs, with the film still strained.", "shortest_distance_across_A": "The shortest distance between an atom of the substrate and one of the film.", "interface_dipole_eV": "How far joining raises the film's levels against the substrate's, from where a common vacuum level puts them."}, "search": ["the learned potential PET-MAD, with D3's dispersion, relaxed 32 placings, and has a work of separation of 0.79 J/m² for this one", "Sr₂Si ends, before relaxing and in one cell of its face, in Sr, SrSi at 0.8 Å, SrSi at 2.5 Å", "Tm₂O₂S ends, before relaxing and in one cell of its face, in O, Tm at 0.6 Å, S at 2.4 Å", "the potential has no spin, and was given Y in place of Tm"], "other_endings": [], "bonding": "shortest distance across 2.54 Å (O–Sr, the film's atom first); contacts within 1.17 times their covalent radii and 0.7 Å of both atoms' shortest: O–Sr 4.8 per nm² at 2.54–2.69 Å, Tm–Si 2.4 per nm² at 3.03–3.20 Å, Tm–Sr 1.2 per nm² at 3.23 Å", "structure": {"cell_A": [[5.12, 8.091, 0.0], [-5.12, 8.091, 0.0], [0.0, 0.0, 56.0]], "symbols": "Sr Si Sr Sr Si Sr Sr Si Sr Sr Si Sr Sr Si Sr Sr Si Sr Sr Si Sr Sr Si Sr Sr Si Sr Sr Si Sr Sr Si Sr Sr Si Sr Sr Si Sr Sr Si Sr Sr Si Sr Sr Si Sr Sr Si Sr Sr Si Sr Sr Si Sr Sr Si Sr O Tm S Tm O O Tm S Tm O O Tm S Tm O O Tm S Tm O O Tm S Tm O O Tm S Tm O O Tm S Tm O O Tm S Tm O O Tm S Tm O O Tm S Tm O O Tm S Tm O O Tm S Tm O O Tm S Tm O O Tm S Tm O O Tm S Tm O O Tm S Tm O O Tm S Tm O O Tm S Tm O O Tm S Tm O O Tm S Tm O O Tm S Tm O", "substrate_atoms": 60, "positions_from_the_learned_potential_A": [[-1.28, 11.82, 6.64], [1.28, 2.08, 7.42], [1.27, 7.06, 7.27], [-1.28, 9.25, 9.01], [3.83, 6.07, 9.06], [1.28, 4.01, 9.85], [1.28, 8.0, 11.31], [-1.28, 10.14, 12.01], [-1.28, 13.37, 12.25], [1.28, 2.82, 13.74], [1.28, 6.04, 13.98], [-1.28, 8.25, 14.67], [-1.28, 12.29, 16.1], [-3.84, 10.09, 16.79], [1.28, 6.86, 17.03], [-1.28, 9.32, 18.52], [3.84, 6.1, 18.76], [1.28, 3.89, 19.45], [1.28, 7.94, 20.88], [-1.28, 10.14, 21.57], [-1.28, 13.37, 21.81], [1.28, 2.82, 23.3], [1.28, 6.04, 23.54], [-1.26, 8.2, 24.29], [-1.3, 12.18, 25.65], [1.27, 2.04, 26.42], [1.26, 6.85, 26.57], [-1.18, 9.03, 28.35], [-1.26, 14.1, 28.1], [1.4, 4.17, 28.87], [-1.28, 3.73, 6.64], [1.28, 10.17, 7.42], [-3.85, 7.06, 7.27], [3.84, 9.25, 9.01], [-1.29, 6.07, 9.06], [1.28, 12.1, 9.85], [-3.84, 8.0, 11.31], [-1.28, 2.05, 12.01], [-1.28, 5.27, 12.25], [1.28, 10.91, 13.74], [1.28, 14.13, 13.98], [3.84, 8.25, 14.67], [-1.28, 4.2, 16.1], [1.28, 10.09, 16.79], [-3.84, 6.86, 17.03], [3.84, 9.32, 18.52], [-1.28, 6.1, 18.76], [1.28, 11.98, 19.45], [-3.84, 7.94, 20.88], [-1.28, 2.05, 21.57], [-1.28, 5.27, 21.81], [1.28, 10.91, 23.3], [1.28, 14.13, 23.54], [3.83, 8.21, 24.31], [-1.28, 4.11, 25.69], [1.26, 10.0, 26.37], [-3.82, 7.01, 26.59], [3.72, 9.21, 28.36], [-1.33, 5.98, 28.16], [1.14, 12.25, 28.65], [0.1, 1.13, 49.36], [3.06, 9.58, 48.74], [-0.62, 3.03, 46.83], [0.1, 1.11, 44.94], [3.08, 9.55, 44.32], [0.06, 1.14, 42.65], [3.05, 9.58, 42.08], [-0.62, 3.03, 40.23], [0.1, 1.11, 38.39], [3.08, 9.55, 37.82], [0.07, 1.12, 36.06], [3.05, 9.55, 35.54], [-0.66, 2.96, 33.68], [0.16, 1.09, 31.8], [3.09, 9.56, 30.86], [-2.09, 6.91, 49.36], [-4.25, 7.27, 48.74], [-2.81, 8.81, 46.83], [-2.1, 6.89, 44.94], [-4.24, 7.24, 44.32], [-2.13, 6.92, 42.65], [-4.27, 7.27, 42.08], [-2.82, 8.81, 40.23], [-2.09, 6.89, 38.39], [-4.24, 7.24, 37.82], [-2.14, 6.93, 36.07], [-4.27, 7.26, 35.49], [-2.81, 8.8, 33.52], [-2.09, 6.84, 31.37], [-4.26, 7.32, 30.98], [-0.63, 13.85, 49.36], [2.33, 6.11, 48.74], [3.77, 7.66, 46.83], [-0.63, 13.82, 44.94], [2.35, 6.08, 44.32], [-0.67, 13.85, 42.65], [2.31, 6.11, 42.08], [3.77, 7.65, 40.23], [-0.63, 13.82, 38.39], [2.35, 6.08, 37.82], [-0.67, 13.87, 36.05], [2.31, 6.12, 35.51], [3.7, 7.63, 33.45], [-0.74, 13.9, 31.3], [2.08, 6.0, 31.06], [2.3, 11.53, 49.36], [0.14, 11.89, 48.74], [1.58, 13.44, 46.83], [2.29, 11.51, 44.94], [0.15, 11.86, 44.32], [2.26, 11.54, 42.65], [0.12, 11.89, 42.08], [1.57, 13.43, 40.23], [2.29, 11.51, 38.39], [0.15, 11.86, 37.82], [2.26, 11.53, 36.05], [0.13, 11.91, 35.5], [1.55, 13.48, 33.54], [2.32, 11.48, 31.92], [0.21, 11.85, 30.95], [-1.36, 10.38, 49.36], [1.6, 2.64, 48.74], [-2.08, 12.28, 46.83], [-1.36, 10.36, 44.94], [1.62, 2.61, 44.32], [-1.4, 10.39, 42.65], [1.58, 2.64, 42.08], [-2.09, 12.28, 40.23], [-1.36, 10.36, 38.39], [1.62, 2.61, 37.82], [-1.39, 10.4, 36.05], [1.59, 2.64, 35.53], [-2.06, 12.34, 33.59], [-1.36, 10.42, 31.85], [1.58, 2.73, 31.0], [1.57, 8.07, 49.36], [-0.59, 8.42, 48.74], [0.85, 9.97, 46.83], [1.56, 8.04, 44.94], [-0.58, 8.39, 44.32], [1.53, 8.08, 42.65], [-0.61, 8.42, 42.08], [0.84, 9.97, 40.23], [1.56, 8.04, 38.39], [-0.58, 8.39, 37.82], [1.52, 8.07, 36.06], [-0.62, 8.43, 35.53], [0.81, 9.92, 33.57], [1.5, 8.03, 31.58], [-0.65, 8.58, 30.85], [0.83, 4.6, 49.36], [-1.32, 4.96, 48.74], [0.12, 6.5, 46.83], [0.83, 4.58, 44.94], [-1.31, 4.92, 44.32], [0.8, 4.61, 42.65], [-1.34, 4.95, 42.08], [0.11, 6.5, 40.23], [0.83, 4.58, 38.39], [-1.31, 4.92, 37.82], [0.79, 4.61, 36.03], [-1.37, 4.97, 35.51], [0.02, 6.62, 33.56], [0.75, 4.59, 32.06], [-1.32, 4.79, 31.22]], "relaxed_positions_A": [[-1.28, 11.82, 6.64], [1.28, 2.08, 7.42], [1.27, 7.06, 7.27], [-1.28, 9.25, 9.01], [3.83, 6.07, 9.06], [1.28, 4.01, 9.85], [1.28, 8.0, 11.31], [-1.28, 10.14, 12.01], [-1.28, 13.37, 12.25], [1.28, 2.82, 13.74], [1.28, 6.04, 13.98], [-1.28, 8.25, 14.67], [-1.28, 12.29, 16.1], [-3.84, 10.09, 16.79], [1.28, 6.86, 17.03], [-1.28, 9.32, 18.52], [3.84, 6.1, 18.76], [1.28, 3.89, 19.45], [1.28, 7.94, 20.88], [-1.28, 10.14, 21.57], [-1.28, 13.37, 21.81], [1.28, 2.82, 23.3], [1.28, 6.04, 23.54], [-1.26, 8.21, 24.24], [-1.33, 12.2, 25.65], [1.23, 2.08, 26.46], [1.23, 6.85, 26.56], [-1.2, 9.06, 28.31], [-1.29, 14.08, 28.21], [1.3, 4.16, 28.85], [-1.28, 3.73, 6.64], [1.28, 10.17, 7.42], [-3.85, 7.06, 7.27], [3.84, 9.25, 9.01], [-1.29, 6.07, 9.06], [1.28, 12.1, 9.85], [-3.84, 8.0, 11.31], [-1.28, 2.05, 12.01], [-1.28, 5.27, 12.25], [1.28, 10.91, 13.74], [1.28, 14.13, 13.98], [3.84, 8.25, 14.67], [-1.28, 4.2, 16.1], [1.28, 10.09, 16.79], [-3.84, 6.86, 17.03], [3.84, 9.32, 18.52], [-1.28, 6.1, 18.76], [1.28, 11.98, 19.45], [-3.84, 7.94, 20.88], [-1.28, 2.05, 21.57], [-1.28, 5.27, 21.81], [1.28, 10.91, 23.3], [1.28, 14.13, 23.54], [3.81, 8.22, 24.23], [-1.32, 4.13, 25.68], [1.23, 9.99, 26.37], [-3.87, 7.05, 26.58], [3.67, 9.2, 28.34], [-1.39, 6.0, 28.2], [1.13, 12.23, 28.61], [0.16, 1.14, 49.13], [3.12, 9.58, 48.51], [-0.56, 3.04, 46.6], [0.16, 1.11, 44.71], [3.14, 9.55, 44.09], [0.12, 1.14, 42.42], [3.1, 9.58, 41.85], [-0.56, 3.04, 40.01], [0.16, 1.11, 38.16], [3.14, 9.55, 37.59], [0.12, 1.13, 35.93], [3.09, 9.56, 35.38], [-0.6, 2.97, 33.61], [0.22, 1.09, 31.74], [3.12, 9.56, 30.92], [-2.03, 6.91, 49.13], [-4.19, 7.27, 48.51], [-2.75, 8.82, 46.6], [-2.04, 6.89, 44.71], [-4.18, 7.24, 44.09], [-2.07, 6.92, 42.42], [-4.21, 7.27, 41.85], [-2.76, 8.81, 40.01], [-2.04, 6.89, 38.16], [-4.18, 7.24, 37.59], [-2.09, 6.94, 35.94], [-4.22, 7.26, 35.34], [-2.76, 8.82, 33.47], [-2.04, 6.83, 31.22], [-4.22, 7.31, 31.02], [-0.57, 13.85, 49.13], [2.39, 6.12, 48.51], [3.83, 7.66, 46.6], [-0.58, 13.83, 44.71], [2.41, 6.08, 44.09], [-0.61, 13.86, 42.42], [2.37, 6.11, 41.85], [3.82, 7.66, 40.01], [-0.57, 13.83, 38.16], [2.41, 6.08, 37.59], [-0.62, 13.87, 35.93], [2.36, 6.13, 35.36], [3.77, 7.65, 33.42], [-0.71, 13.92, 31.18], [2.1, 6.04, 31.12], [2.36, 11.54, 49.13], [0.2, 11.9, 48.51], [1.64, 13.44, 46.6], [2.35, 11.52, 44.71], [0.21, 11.86, 44.09], [2.32, 11.55, 42.42], [0.18, 11.89, 41.85], [1.63, 13.44, 40.01], [2.35, 11.52, 38.16], [0.21, 11.86, 37.59], [2.31, 11.53, 35.93], [0.17, 11.92, 35.35], [1.64, 13.45, 33.53], [2.39, 11.49, 31.86], [0.27, 11.89, 30.98], [-1.3, 10.38, 49.13], [1.66, 2.65, 48.51], [-2.02, 12.28, 46.6], [-1.31, 10.36, 44.71], [1.67, 2.62, 44.09], [-1.34, 10.39, 42.42], [1.64, 2.65, 41.85], [-2.03, 12.28, 40.01], [-1.31, 10.36, 38.16], [1.67, 2.62, 37.59], [-1.34, 10.4, 35.93], [1.64, 2.64, 35.37], [-2.02, 12.32, 33.54], [-1.31, 10.44, 31.77], [1.62, 2.74, 31.04], [1.62, 8.07, 49.13], [-0.54, 8.43, 48.51], [0.9, 9.97, 46.6], [1.62, 8.05, 44.71], [-0.52, 8.4, 44.09], [1.59, 8.08, 42.42], [-0.55, 8.43, 41.85], [0.9, 9.97, 40.01], [1.62, 8.05, 38.16], [-0.52, 8.4, 37.59], [1.57, 8.08, 35.94], [-0.58, 8.44, 35.38], [0.86, 9.95, 33.5], [1.54, 8.04, 31.57], [-0.62, 8.59, 30.89], [0.89, 4.6, 49.13], [-1.27, 4.96, 48.51], [0.17, 6.51, 46.6], [0.89, 4.58, 44.71], [-1.25, 4.93, 44.09], [0.85, 4.61, 42.42], [-1.28, 4.96, 41.85], [0.17, 6.5, 40.01], [0.89, 4.58, 38.16], [-1.25, 4.93, 37.59], [0.85, 4.62, 35.92], [-1.33, 4.98, 35.36], [0.11, 6.6, 33.53], [0.81, 4.6, 32.01], [-1.25, 4.8, 31.25]], "largest_force_eV_per_A": 0.077}, "notes_on_the_results": {"warnings": ["The slab of Tm₂O₂S carries a field, by which its levels are put 0.15 eV higher at the interface than in its middle. The values are less sure for that."]}, "run_times": ["structure search with the learned potential PET-MAD and D3 (165 atoms): 193 s on 16 vCPUs (AMD EPYC).", "r²SCAN+rVV10 potentials and edges of a bulk crystal in our DFT code, 2 runs (5 to 12 atoms): 6 to 8 s each on 16 vCPUs (AMD EPYC, Intel Xeon).", "HSE06 band edges of a bulk crystal in our DFT code (12 atoms): 10 s on 16 vCPUs (AMD EPYC).", "HSE06 band edges of a bulk crystal in our DFT code (5 atoms): 21 s on 16 vCPUs (AMD EPYC).", "r²SCAN+rVV10 relaxation of a slab in our DFT code, 3 runs (60 to 165 atoms): 48 to 686 s each on 16 vCPUs (Intel Xeon).", "r²SCAN+rVV10 single point of a slab in our DFT code (165 atoms): 281 s on 60 vCPUs (Intel Xeon).", "r²SCAN+rVV10 single point of a slab in our DFT code, 2 runs (60 to 105 atoms): 80 to 85 s each on 16 vCPUs (Intel Xeon)."]}